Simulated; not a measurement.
{"formula": "La5ZnSi3", "space_group": "P-62m", "property": "Bader charges", "method": {"name": "r²SCAN, with Bader's analysis of the density", "program": "our DFT code", "known_error": "In our tests on over 100 crystals, our DFT code's and VASP's mean charges of an element differed by 0.01 e in the median, and by about 0.3 e at most, in perchlorates, where our DFT code's match a calculation with all the electrons."}, "notes": ["Sites are numbered by element in the order of the structure's list, and are given only where an element's atoms differ by 0.05 e or more.", "A Bader charge is not an oxidation state: in a salt it's usually smaller, and in an alloy it also counts how the atoms share the space.", "Our own script averages the atoms' charges, and gives any maximum of the density on a bond between two like atoms of a non-metal or metalloid to those atoms.", "Electrons between the atoms, as in an electride, count as an atom's unless the density has a maximum there.", "The remaining notes are on the crystal's structure and ground state.", "r²SCAN can give a metal moments that are too large, or that the real one lacks, and can choose the wrong order."], "structure": {"cell": {"a": 9.238, "c": 6.709}, "sites": [["La", "3f", 0.2686, 0, 0], ["La", "3g", 0.6997, 0, 0.5], ["La", "4h", "1/3", "2/3", 0.2339], ["Zn", "2e", 0, 0, 0.3004], ["Si", "3f", 0.6199, 0, 0], ["Si", "3g", 0.3591, 0, 0.5]], "relaxed_in": "r²SCAN", "starting_structure": "a guess, made by putting other elements into another crystal's structure, and relaxing or resizing it with learned potentials"}, "values": {"mean_charges_e": {"La": 1.2, "Zn": -0.6, "Si": -1.8}, "charges_of_unlike_sites_e": {"La1": 1.34, "La2": 1.26, "La3": 1.05, "Si1": -1.85, "Si2": -1.76}, "mean_basin_volumes_Å3": {"La": 24.8, "Zn": 23.2, "Si": 33.5}}, "ground_state": {"method": "r²SCAN", "program": "our DFT code", "energy_above_hull_meV_per_atom": 102, "magnetic_order": "ferromagnetic"}, "notes_on_the_results": {"notes": ["The remaining notes are on the crystal's structure and ground state.", "The crystal's relaxation began in space group P6_3/mcm with 18 atoms in the primitive cell, and didn't keep that symmetry."]}, "run_times": {"this_property": ["Our DFT code, r²SCAN single point with Bader charges (36 atoms, 144 k-points, spin-polarised): 7.5 min on 16 vCPUs (Intel Xeon)."]}}